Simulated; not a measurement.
{"formula": "EuReN3", "space_group": "C2/c", "property": "Bader charges", "method": {"name": "r²SCAN, with Bader's analysis of the density", "program": "our DFT code", "known_error": "In our tests on over 100 crystals, our DFT code's and VASP's mean charges of an element differed by 0.01 e in the median, and by about 0.3 e at most, in perchlorates, where our DFT code's match a calculation with all the electrons."}, "notes": ["Sites are numbered by element in the order of the structure's list, and are given only where an element's atoms differ by 0.05 e or more.", "A Bader charge is not an oxidation state: in a salt it's usually smaller, and in an alloy it also counts how the atoms share the space.", "Our own script averages the atoms' charges, and gives any maximum of the density on a bond between two like atoms of a non-metal or metalloid to those atoms.", "The values leave out spin–orbit coupling.", "The remaining notes are on the crystal's structure and ground state.", "r²SCAN can make the volume of a compound of divalent Eu 5% too small.", "r²SCAN puts europium's filled 4f states too high, so the real gap may be much wider than r²SCAN's.", "The ground state's band edges weren't searched for again with spin–orbit coupling, so its gap with that may be too wide. The ground state's two gaps alone don't show whether spin–orbit coupling has inverted the bands.", "r²SCAN can choose the wrong magnetic order, or give one to a crystal that really has none."], "values": {"mean_charges_e": {"Eu": 1.72, "Re": 2.24, "N": -1.32}, "charges_of_unlike_sites_e": {"N1": -1.35, "N2": -1.23, "N3": -1.38}, "mean_basin_volumes_Å3": {"Eu": 17.5, "Re": 13.3, "N": 16.1}}, "structure": {"cell": {"a": 10.822, "b": 9.964, "c": 6.183, "beta": 108.1}, "sites": [["Eu", "4e", 0, 0.0906, 0.25], ["Eu", "4e", 0, 0.6828, 0.25], ["Re", "8f", 0.2093, 0.411, 0.2495], ["N", "8f", 0.1195, 0.111, 0.6596], ["N", "8f", 0.1343, 0.2572, 0.1561], ["N", "8f", 0.1507, 0.4806, 0.4872]], "relaxed_in": "r²SCAN", "starting_structure": "a guess, made by putting other elements into another crystal's structure, and relaxing or resizing it with learned potentials"}, "ground_state": {"method": "r²SCAN", "program": "our DFT code", "energy_above_hull_meV_per_atom": 0, "magnetic_order": "antiferromagnetic"}, "run_times": {"this_property": ["Our DFT code, r²SCAN single point with Bader charges (40 atoms, 144 k-points, spin-polarised): 7.5 min on 16 vCPUs (Intel Xeon)."]}}